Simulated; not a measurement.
{"property": "segregation of a dopant, solute or vacancy to a planar fault", "host": "SiC", "host_structure": "4H", "fault": "quadruple Shockley stacking fault (4,4) on (0 0 0 1)", "guest": "Sn on a site of Si, neutral", "series": ["Guests on sites of Si at the quadruple Shockley stacking fault (4,4) on (0 0 0 1) in 4H-SiC"], "definition": "A segregation energy is that of the cell with the guest at a site, less that with it at the reference, 14.2 Å from the fault's middle. A negative one means that the fault binds the guest. The fault's numbers are Zhdanov's, counted towards the Si face. The record is for this charge alone, which needn't be the stable one. The perfect crystal has two unlike sites, and the reference is the lower, which is hexagonal. Far from the fault the cubic one lies 0.043 eV higher in r²SCAN, and that much of such a site's energy isn't the fault's doing.", "method": "r²SCAN in VASP 6.6.1, with plane waves and PAW, in a fixed periodic cell of 288 sites, in which the faults lie 30 Å apart and the guest 10.7 Å from its images. The learned potential PET-MAD, which knows no charge, relaxed 24 starts, with the guest or its neighbours pushed off each site. r²SCAN relaxed every atom, from each ideal site, shaken and without symmetry. It took the PAW files C, Si and Sn_d, and our own optimiser moved the atoms. Any Bader charges are critic2's, on VASP's grid, and any moments are within the PAW spheres. The plane waves had a cutoff of 500 eV, with Gaussian smearing of 0.01 eV, and energies are taken to zero width. The k-mesh was 2×2×1, shifted off Γ. Each final structure was run with and without spin, unless it had closed shells and a gap of over 0.4 eV, and the lower state kept. HSE06 and PBEsol repeated the main sites as single points on r²SCAN's structures, at 500 and 500 eV. The structures were scaled by 1.001 for PBEsol, which brings the pure host to that functional's own volume. HSE06 began from r²SCAN's spin, at the one k-point (¼, ¼, ¼) and with a coarser grid for the orbitals, and its energies add r²SCAN's change from those to its own mesh and grid. There is no spin–orbit coupling, and no vibration or temperature. Neighbours are listed out to 2.30 Å, or to 1.22 times the nearest one's distance if that is more. The clean fault's and the perfect crystal's values are from smaller cells, with their own meshes and cutoffs.", "known_errors": "No segregation energy has been checked against a measurement. Wider or longer cells moved ten guests' energies by 0.003 eV (3%) on average, and at most by 0.019. A search with about three times the starts, and harder shakes, changed one of 32 cases drawn at random by over 0.01 eV: an interstitial H, by 0.08. None of those guests had a lone pair. Any checks and tests that are quoted were made in another program, our DFT code, on like cells. On 33 cases in semiconductors, the two programs' segregation energies differed on average by 0.005 eV (2%) in r²SCAN and 0.004 (2%) in HSE06, and at most by 0.04 of 1.5 eV.", "segregation_energy_on_the_site_nearest_the_fault's_middle_eV": {"r2SCAN": -0.002, "HSE06": -0.002, "PBEsol": -0.003}, "agreement": "Every method is within 0.01 of zero.", "sites": [{"height_ang": -0.95, "segregation_energy_eV": {"r2SCAN": -0.002, "HSE06": -0.002, "PBEsol": -0.003}, "r2SCAN": {"without_the_guest": {"stacking": "hexagonal", "neighbours_ang": "3 C at 1.885, 1 C at 1.893"}, "neighbours_ang": "3 C at 2.087, 1 C at 2.094", "move_off_the_site_ang": 0.0, "bader_charge_e": 1.5, "gap_on_a_mesh_that_misses_the_band_edges_eV": 2.51}}, {"height_ang": 1.57, "segregation_energy_eV": {"r2SCAN": 0.039, "HSE06": 0.042, "PBEsol": 0.046}, "r2SCAN": {"without_the_guest": {"stacking": "cubic", "neighbours_ang": "4 C at 1.884"}, "neighbours_ang": "4 C at 2.088", "move_off_the_site_ang": 0.01, "bader_charge_e": 1.6, "gap_on_a_mesh_that_misses_the_band_edges_eV": 2.51}}, {"height_ang": -3.46, "segregation_energy_eV": {"r2SCAN": 0.046}, "r2SCAN": {"without_the_guest": {"stacking": "cubic", "neighbours_ang": "4 C at 1.884"}, "neighbours_ang": "3 C at 2.085, 1 C at 2.091", "move_off_the_site_ang": 0.0, "bader_charge_e": 1.5, "gap_on_a_mesh_that_misses_the_band_edges_eV": 2.5}}, {"height_ang": 4.09, "segregation_energy_eV": {"r2SCAN": 0.042}, "r2SCAN": {"without_the_guest": {"stacking": "cubic", "neighbours_ang": "3 C at 1.883, 1 C at 1.888"}, "neighbours_ang": "3 C at 2.086, 1 C at 2.092", "move_off_the_site_ang": 0.0, "bader_charge_e": 1.5, "gap_on_a_mesh_that_misses_the_band_edges_eV": 2.53}}, {"height_ang": -13.53, "segregation_energy_eV": {"r2SCAN": 0.043}, "r2SCAN": {"without_the_guest": {"stacking": "cubic", "neighbours_ang": "4 C at 1.884"}, "neighbours_ang": "4 C at 2.087", "move_off_the_site_ang": 0.01, "bader_charge_e": 1.6, "gap_on_a_mesh_that_misses_the_band_edges_eV": 2.5}}, {"height_ang": 14.15, "role": "the reference", "stands_at_eV": 0.0, "r2SCAN": {"without_the_guest": {"stacking": "hexagonal", "neighbours_ang": "3 C at 1.885, 1 C at 1.892"}, "neighbours_ang": "3 C at 2.087, 1 C at 2.094", "move_off_the_site_ang": 0.0, "bader_charge_e": 1.5, "gap_on_a_mesh_that_misses_the_band_edges_eV": 2.5}}], "relaxation_volume_at_the_reference_from_the_cell's_pressure_r2SCAN_ang3": 9.7, "clean_fault_r2SCAN": {"energy_mJ_per_m2": -4.2, "expansion_along_the_normal_ang": -0.015, "volume_for_each_site_ang3": 10.31}, "perfect_crystal_r2SCAN": {"space_group": "P6_3mc (186)", "unstrained_cell_to_which_the_indices_refer": {"a_ang": 3.076, "b_ang": 3.076, "c_ang": 10.071, "alpha": 90.0, "beta": 90.0, "gamma": 120.0}, "bulk_modulus_at_fixed_shape_and_sites_GPa": 228, "unstrained_gap_on_its_own_denser_mesh_eV": 2.61}, "structures_r2SCAN": {"about": "The atoms are those nearest the guest, in Å from it, with z along the fault's normal.", "cell_ang": [[9.228, -5.328, 0.0], [0.0, 10.655, 0.0], [0.0, 0.0, 30.199]], "at_a_height_of_-0.95_ang": ["Sn 0.000 0.000 0.000", "C -1.701 -0.982 -0.706", "C 0.000 1.964 -0.706", "C 1.701 -0.982 -0.706", "C 0.000 0.000 2.094", "Si 1.547 2.709 -0.010", "Si 3.120 -0.015 -0.010", "Si -1.573 -2.694 -0.010", "Si 1.573 -2.694 -0.010", "Si -3.120 -0.016 -0.010", "Si -1.547 2.709 -0.010", "Si -1.555 -0.898 2.567", "Si 0.000 1.795 2.567", "Si 1.555 -0.898 2.567", "Si -1.568 -0.906 -2.559", "Si 0.000 1.811 -2.559", "Si 1.568 -0.906 -2.559"], "at_the_reference": ["Sn 0.000 0.000 0.000", "C -1.701 -0.982 -0.707", "C 1.701 -0.982 -0.707", "C 0.000 1.964 -0.707", "C 0.000 0.000 2.094", "Si 1.547 2.710 -0.011", "Si 3.119 -0.015 -0.012", "Si -1.573 -2.695 -0.011", "Si 1.572 -2.695 -0.012", "Si -3.120 -0.015 -0.011", "Si -1.547 2.709 -0.012", "Si -1.555 -0.898 2.565", "Si 1.555 -0.897 2.565", "Si 0.000 1.796 2.566", "Si -1.569 -0.906 -2.560", "Si 1.568 -0.906 -2.560", "Si 0.000 1.810 -2.560"]}, "run_times": ["r²SCAN relaxation of the perfect crystal, in VASP (8 atoms): 614 s on 16 vCPUs (AMD EPYC).", "r²SCAN relaxation of a fault, with single points of it and of the perfect crystal, in VASP (24 atoms): 314 s on 32 vCPUs (AMD EPYC).", "a search of a guest's sites and forms on the learned potential PET-MAD (288 atoms): 133 s on 16 vCPUs (Intel Xeon).", "r²SCAN runs of the wide cell without a guest, in VASP, 2 runs (288 atoms): 1,053 to 7,071 s each on 32 vCPUs (AMD EPYC).", "r²SCAN relaxation and single point of a guest at one site, in VASP, 6 runs (288 atoms): 4,177 to 5,432 s each on 32 vCPUs (AMD EPYC).", "HSE06 single points on r²SCAN's structures, in VASP, 3 runs (288 atoms): 2,834 to 3,418 s each on 32 vCPUs (AMD EPYC).", "PBEsol search for the perfect crystal's volume, in VASP (8 atoms): 41 s on 16 vCPUs (AMD EPYC).", "PBEsol single points on r²SCAN's structures, in VASP, 3 runs (288 atoms): 374 to 505 s each on 32 vCPUs (AMD EPYC, Intel Xeon)."]}